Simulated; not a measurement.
{"material": "P-3m1 ZrS₂(0001) on P-4m2 InGaSb₂(112) [zincblende (110)]", "family": "junctions of semiconductors and insulators", "design": {"substrate": "InGaSb2", "film": "ZrS2", "fit": 1}, "method": "One abrupt interface between two stoichiometric slabs in vacuum, at 0 K, with the film strained to the substrate. Indices are on the axes of each space group's standard setting. Each crystal was relaxed beforehand in r²SCAN+rVV10 in VASP. The learned potential PET-MAD ranked its faces and endings, and with D3 chose the arrangement, and but for magnetic metals and some other magnets set the film's thinning and inner displacements and each slab's far face, which DFT holds as they are. r²SCAN+rVV10 in our DFT code (PAW, 480 eV, dipole correction) relaxed up to 6 Å on each side of the interface, and the same atoms of each slab alone, for up to three pairs of endings. The values are those of the pair with the highest work of separation less the cost of its two cuts, which is the potential's less what the bare slabs gain in DFT. Band edges are those of the unstrained bulk crystals in HSE06, plus any spin–orbit shift from r²SCAN in VASP, lined up by the atoms' potentials in each slab's middle, and followed to the interface along any field there.", "check_against_measurements": {"summary": "The valence offsets were compared with published measurements on 103 pairs, whatever face was measured, and the conduction offsets on 40, many of them derived from measured gaps. They were 0.91 and 0.93 eV off (root mean square). Half of the valence offsets were within 0.38 eV, but 19 missed by over 1 eV, and the worst by 3.9 eV. Sorted afterwards, those with a face that is said to be made neutral by a partly filled plane, or with a warning of a field, did no better than predicting no change, and those with a gap of over 6 eV were about 1.2 eV off. The work and the dipole are unchecked. About a fifth of the library was added after this comparison: most of its magnets, ordered alloys and semimetals, every crystal of over 24 atoms, and those with Pr, Nd or a noble gas.", "properties": {"valence offset": {"bar": "missed, with a mean error in a change of 0.92 eV, against a bar of 0.35 and 1.76 for predicting no change", "least_change_taken_as_resolved": "0.95 eV"}, "conduction offset": {"bar": "missed, with a mean error in a change of 0.70 eV, against a bar of 0.35 and 1.42 for predicting no change", "least_change_taken_as_resolved": "0.95 eV"}}}, "warnings": ["InGaSb₂ is a small ordered cell, which stands for a crystal whose mixed atoms are usually disordered. Its gap and band edges may differ from a random one's by a few tenths of an eV.", "Nothing tests how far the two crystals would react in time, or whether this interface could be grown. Other faces, endings or oxygen contents can give very different values."], "caution": "Some of these results are doubtful; see the notes after them.", "substrate": {"formula": "InGaSb2", "space_group": "P-4m2", "lattice_lengths_A": [4.445, 4.445, 6.388], "face": "(112)", "cells_in_the_ending": 1, "outer_planes_before_relaxing": "InGaSb₂, InGaSb₂ at 2.3 Å", "on_the_relaxed_bare_face": "each element's outermost atom lies at a depth of 0.0 Å for Sb, 0.8 Å for In and 0.9 Å for Ga", "hse06_gap_eV": 0.11, "r2scan_rvv10_gap_without_spin_orbit_coupling_eV": 0.06, "spin_orbit_coupling_included": true, "bare_ionisation_energy_eV": 4.49, "bare_electron_affinity_eV": 4.38}, "film": {"formula": "ZrS2", "space_group": "P-3m1", "lattice_lengths_A": [3.678, 3.678, 5.856], "face": "(0001)", "cells_in_the_ending": 1, "outer_planes_before_relaxing": "S, Zr at 1.4 Å, S at 2.9 Å", "on_the_relaxed_bare_face": "each element's outermost atom lies at a depth of 0.0 Å for S and 1.5 Å for Zr", "note": "The lattice lengths are the unstrained crystal's, and the bare levels the strained film's.", "hse06_gap_eV": 1.67, "r2scan_rvv10_gap_without_spin_orbit_coupling_eV": 1.17, "spin_orbit_coupling_included": true, "bare_ionisation_energy_eV": 6.77, "bare_electron_affinity_eV": 5.1}, "fit": "10 cells of ZrS₂(0001) on 2 of InGaSb₂(112), with [1-100] along [1-10], in 112.7 Å² and 200 atoms; the film is strained by −1.3% and −2.5% in the plane and +2.2% along its normal", "values": {"valence_offset_eV": -1.48, "conduction_offset_eV": 0.08, "work_of_separation_J_per_m2": 0.23, "shortest_distance_across_A": 3.31, "interface_dipole_eV": 0.79, "alignment": "between types I and II, as the two conduction edges are nearly level"}, "standard_errors": {}, "definitions": {"valence_offset_eV": "The film's valence edge less the substrate's.", "conduction_offset_eV": "The film's conduction edge less the substrate's.", "work_of_separation_J_per_m2": "The energy to part the interface into two relaxed slabs, with the film still strained.", "shortest_distance_across_A": "The shortest distance between an atom of the substrate and one of the film.", "interface_dipole_eV": "How far joining raises the film's levels against the substrate's, from where a common vacuum level puts them."}, "search": ["the learned potential PET-MAD, with D3's dispersion, relaxed 32 placings, and has a work of separation of 0.30 J/m² for this one", "InGaSb₂ ends, before relaxing and in one cell of its face, in InGaSb₂, InGaSb₂ at 2.3 Å", "ZrS₂ ends, before relaxing and in one cell of its face, in S, Zr at 1.4 Å, S at 2.9 Å", "InGaSb₂'s indices are on its ordered cell's axes, and its (112) is the (110) face of its parent zincblende"], "other_endings": [], "bonding": "shortest distance across 3.31 Å (S–Sb, the film's atom first); contacts within 1.17 times their covalent radii and 0.7 Å of both atoms' shortest: none", "structure": {"cell_A": [[6.286, 0.0, 0.0], [0.0, 17.924, 0.0], [0.0, 0.0, 57.6]], "symbols": "Sb In Ga Sb Sb In Ga Sb Sb In Ga Sb Sb In Ga Sb Sb In Ga Sb Sb In Ga Sb Sb In Ga Sb Sb In Ga Sb Sb In Ga Sb Sb In Ga Sb Sb In Ga Sb Sb In Ga Sb Sb In Ga Sb Sb In Ga Sb Sb In Ga Sb Sb In Ga Sb Sb In Ga Sb Sb In Ga Sb Sb In Ga Sb Sb In Ga Sb S Zr S S Zr S S Zr S S Zr S S Zr S S Zr S S Zr S S Zr S S Zr S S Zr S S Zr S S Zr S S Zr S S Zr S S Zr S S Zr S S Zr S S Zr S S Zr S S Zr S S Zr S S Zr S S Zr S S Zr S S Zr S S Zr S S Zr S S Zr S S Zr S S Zr S S Zr S S Zr S S Zr S S Zr S S Zr S S Zr S S Zr S S Zr S S Zr S S Zr S", "substrate_atoms": 80, "positions_from_the_learned_potential_A": [[1.5, 8.56, 6.66], [2.68, 1.99, 7.51], [2.7, 6.4, 7.57], [1.28, 4.32, 6.82], [4.77, 6.37, 9.19], [0.08, 8.69, 9.14], [0.04, 4.2, 9.19], [4.76, 2.04, 9.35], [1.57, 4.15, 11.4], [3.14, 6.47, 11.48], [3.14, 1.99, 11.48], [1.57, 8.79, 11.56], [4.71, 1.94, 13.64], [0.0, 4.26, 13.72], [0.0, 8.74, 13.72], [4.71, 6.58, 13.8], [1.57, 8.7, 15.88], [3.14, 2.06, 15.96], [3.14, 6.54, 15.96], [1.57, 4.38, 16.04], [4.71, 6.5, 18.12], [0.0, 8.82, 18.2], [0.0, 4.34, 18.2], [4.71, 2.17, 18.28], [1.57, 4.29, 20.36], [3.14, 6.61, 20.44], [3.14, 2.13, 20.44], [1.57, 8.93, 20.52], [4.68, 2.05, 22.63], [6.28, 4.35, 22.68], [0.0, 8.87, 22.67], [4.73, 6.7, 22.74], [1.64, 8.79, 24.78], [3.22, 2.09, 25.05], [3.23, 6.64, 24.96], [1.67, 4.46, 24.92], [4.46, 6.52, 27.32], [5.9, 17.8, 27.06], [5.9, 4.46, 26.55], [4.64, 2.36, 27.47], [1.5, 17.52, 6.66], [2.68, 10.96, 7.51], [2.7, 15.37, 7.57], [1.28, 13.28, 6.82], [4.77, 15.33, 9.19], [0.08, 17.65, 9.14], [0.04, 13.16, 9.19], [4.76, 11.01, 9.35], [1.57, 13.11, 11.4], [3.14, 15.43, 11.48], [3.14, 10.95, 11.48], [1.57, 17.75, 11.56], [4.71, 10.91, 13.64], [0.0, 13.23, 13.72], [0.0, 17.71, 13.72], [4.71, 15.54, 13.8], [1.57, 17.66, 15.88], [3.14, 11.02, 15.96], [3.14, 15.5, 15.96], [1.57, 13.34, 16.04], [4.71, 15.46, 18.12], [0.0, 17.78, 18.2], [0.0, 13.3, 18.2], [4.71, 11.14, 18.28], [1.57, 13.26, 20.36], [3.14, 15.57, 20.44], [3.14, 11.09, 20.44], [1.57, 17.89, 20.52], [4.69, 11.02, 22.61], [6.28, 13.33, 22.68], [0.01, 17.84, 22.72], [4.72, 15.67, 22.75], [1.53, 17.76, 24.94], [3.23, 11.12, 25.02], [3.18, 15.66, 24.95], [1.65, 13.45, 24.94], [4.42, 15.43, 27.28], [5.9, 8.82, 26.68], [5.9, 13.37, 26.61], [4.67, 11.2, 27.44], [1.23, 15.64, 50.94], [2.29, 13.84, 49.46], [0.2, 13.84, 47.99], [1.25, 15.64, 45.05], [2.3, 13.84, 43.57], [0.22, 13.84, 42.1], [1.25, 15.64, 39.06], [2.3, 13.84, 37.59], [0.22, 13.84, 36.11], [1.23, 15.66, 33.19], [2.3, 13.86, 31.76], [0.21, 13.84, 30.23], [1.23, 1.3, 50.94], [2.29, 17.42, 49.46], [0.2, 17.43, 47.99], [1.25, 1.3, 45.05], [2.3, 17.43, 43.57], [0.22, 17.43, 42.1], [1.25, 1.3, 39.06], [2.3, 17.43, 37.59], [0.22, 17.43, 36.11], [1.24, 1.3, 33.2], [2.32, 17.44, 31.74], [0.22, 17.46, 30.18], [4.38, 17.43, 50.94], [5.43, 15.63, 49.46], [3.34, 15.64, 47.99], [4.39, 17.43, 45.05], [5.45, 15.64, 43.57], [3.36, 15.63, 42.1], [4.39, 17.43, 39.06], [5.45, 15.64, 37.59], [3.36, 15.63, 36.11], [4.4, 17.43, 33.19], [5.45, 15.64, 31.71], [3.34, 15.64, 30.27], [1.23, 4.88, 50.94], [2.29, 3.08, 49.46], [0.2, 3.09, 47.99], [1.25, 4.88, 45.05], [2.3, 3.09, 43.57], [0.22, 3.09, 42.1], [1.25, 4.88, 39.06], [2.3, 3.09, 37.59], [0.22, 3.09, 36.11], [1.26, 4.9, 33.21], [2.31, 3.1, 31.76], [0.22, 3.11, 30.26], [4.38, 3.09, 50.94], [5.43, 1.29, 49.46], [3.34, 1.3, 47.99], [4.39, 3.09, 45.05], [5.45, 1.3, 43.57], [3.36, 1.3, 42.1], [4.39, 3.09, 39.06], [5.45, 1.3, 37.59], [3.36, 1.3, 36.11], [4.4, 3.1, 33.21], [5.45, 1.31, 31.75], [3.36, 1.31, 30.27], [1.23, 8.47, 50.94], [2.29, 6.67, 49.46], [0.2, 6.67, 47.99], [1.25, 8.47, 45.05], [2.3, 6.67, 43.57], [0.22, 6.67, 42.1], [1.25, 8.47, 39.06], [2.3, 6.67, 37.59], [0.22, 6.67, 36.11], [1.26, 8.47, 33.2], [2.32, 6.69, 31.73], [0.22, 6.69, 30.25], [4.38, 6.68, 50.94], [5.43, 4.87, 49.46], [3.34, 4.88, 47.99], [4.39, 6.67, 45.05], [5.45, 4.88, 43.57], [3.36, 4.88, 42.1], [4.39, 6.67, 39.06], [5.45, 4.88, 37.59], [3.36, 4.88, 36.11], [4.4, 6.69, 33.2], [5.46, 4.89, 31.75], [3.37, 4.88, 30.26], [1.23, 12.05, 50.94], [2.29, 10.25, 49.46], [0.2, 10.26, 47.99], [1.25, 12.05, 45.05], [2.3, 10.26, 43.57], [0.22, 10.26, 42.1], [1.25, 12.05, 39.06], [2.3, 10.26, 37.59], [0.22, 10.26, 36.11], [1.25, 12.07, 33.22], [2.31, 10.27, 31.76], [0.22, 10.28, 30.26], [4.38, 10.26, 50.94], [5.43, 8.46, 49.46], [3.34, 8.47, 47.99], [4.39, 10.26, 45.05], [5.45, 8.47, 43.57], [3.36, 8.46, 42.1], [4.39, 10.26, 39.06], [5.45, 8.47, 37.59], [3.36, 8.46, 36.11], [4.4, 10.27, 33.21], [5.46, 8.48, 31.74], [3.36, 8.49, 30.24], [4.38, 13.84, 50.94], [5.43, 12.04, 49.46], [3.34, 12.05, 47.99], [4.39, 13.84, 45.05], [5.45, 12.05, 43.57], [3.36, 12.05, 42.1], [4.39, 13.84, 39.06], [5.45, 12.05, 37.59], [3.36, 12.05, 36.11], [4.4, 13.88, 33.2], [5.45, 12.06, 31.77], [3.36, 12.08, 30.29]], "relaxed_positions_A": [[1.5, 8.56, 6.66], [2.68, 1.99, 7.51], [2.7, 6.4, 7.57], [1.28, 4.32, 6.82], [4.77, 6.37, 9.19], [0.08, 8.69, 9.14], [0.04, 4.2, 9.19], [4.76, 2.04, 9.35], [1.57, 4.15, 11.4], [3.14, 6.47, 11.48], [3.14, 1.99, 11.48], [1.57, 8.79, 11.56], [4.71, 1.94, 13.64], [0.0, 4.26, 13.72], [0.0, 8.74, 13.72], [4.71, 6.58, 13.8], [1.57, 8.7, 15.88], [3.14, 2.06, 15.96], [3.14, 6.54, 15.96], [1.57, 4.38, 16.04], [4.71, 6.5, 18.12], [0.0, 8.82, 18.2], [0.0, 4.34, 18.2], [4.71, 2.17, 18.28], [1.57, 4.29, 20.36], [3.14, 6.61, 20.44], [3.14, 2.13, 20.44], [1.57, 8.93, 20.52], [4.68, 2.05, 22.62], [6.28, 4.34, 22.66], [0.01, 8.88, 22.66], [4.75, 6.7, 22.73], [1.63, 8.79, 24.78], [3.21, 2.12, 25.04], [3.22, 6.66, 24.91], [1.67, 4.48, 24.91], [4.41, 6.52, 27.29], [5.86, 17.8, 26.85], [5.9, 4.48, 26.53], [4.67, 2.35, 27.44], [1.5, 17.52, 6.66], [2.68, 10.96, 7.51], [2.7, 15.37, 7.57], [1.28, 13.28, 6.82], [4.77, 15.33, 9.19], [0.08, 17.65, 9.14], [0.04, 13.16, 9.19], [4.76, 11.01, 9.35], [1.57, 13.11, 11.4], [3.14, 15.43, 11.48], [3.14, 10.95, 11.48], [1.57, 17.75, 11.56], [4.71, 10.91, 13.64], [0.0, 13.23, 13.72], [0.0, 17.71, 13.72], [4.71, 15.54, 13.8], [1.57, 17.66, 15.88], [3.14, 11.02, 15.96], [3.14, 15.5, 15.96], [1.57, 13.34, 16.04], [4.71, 15.46, 18.12], [0.0, 17.78, 18.2], [0.0, 13.3, 18.2], [4.71, 11.14, 18.28], [1.57, 13.26, 20.36], [3.14, 15.57, 20.44], [3.14, 11.09, 20.44], [1.57, 17.89, 20.52], [4.69, 11.02, 22.61], [6.27, 13.33, 22.66], [0.01, 17.85, 22.68], [4.74, 15.68, 22.74], [1.57, 17.76, 24.86], [3.22, 11.1, 25.01], [3.19, 15.64, 24.91], [1.65, 13.45, 24.92], [4.41, 15.44, 27.26], [5.88, 8.81, 26.67], [5.9, 13.37, 26.56], [4.68, 11.21, 27.41], [1.19, 15.65, 51.07], [2.24, 13.85, 49.6], [0.16, 13.86, 48.13], [1.21, 15.65, 45.19], [2.26, 13.86, 43.71], [0.17, 13.86, 42.24], [1.21, 15.65, 39.2], [2.26, 13.86, 37.73], [0.17, 13.86, 36.25], [1.21, 15.66, 33.31], [2.28, 13.86, 31.84], [0.19, 13.86, 30.33], [1.19, 1.32, 51.07], [2.24, 17.44, 49.6], [0.16, 17.45, 48.13], [1.21, 1.31, 45.19], [2.26, 17.45, 43.71], [0.17, 17.44, 42.24], [1.21, 1.31, 39.2], [2.26, 17.45, 37.73], [0.17, 17.44, 36.25], [1.22, 1.31, 33.3], [2.29, 17.44, 31.82], [0.18, 17.45, 30.31], [4.33, 17.45, 51.07], [5.39, 15.65, 49.6], [3.3, 15.65, 48.13], [4.35, 17.45, 45.19], [5.4, 15.65, 43.71], [3.31, 15.65, 42.24], [4.35, 17.45, 39.2], [5.4, 15.65, 37.73], [3.31, 15.65, 36.25], [4.37, 17.44, 33.3], [5.42, 15.65, 31.83], [3.33, 15.65, 30.38], [1.19, 4.9, 51.07], [2.24, 3.1, 49.6], [0.16, 3.11, 48.13], [1.21, 4.9, 45.19], [2.26, 3.11, 43.71], [0.17, 3.11, 42.24], [1.21, 4.9, 39.2], [2.26, 3.11, 37.73], [0.17, 3.11, 36.25], [1.23, 4.91, 33.27], [2.29, 3.1, 31.83], [0.2, 3.09, 30.34], [4.33, 3.11, 51.07], [5.39, 1.31, 49.6], [3.3, 1.31, 48.13], [4.35, 3.11, 45.19], [5.4, 1.31, 43.71], [3.31, 1.31, 42.24], [4.35, 3.11, 39.2], [5.4, 1.31, 37.73], [3.31, 1.31, 36.25], [4.38, 3.11, 33.29], [5.43, 1.31, 31.85], [3.34, 1.31, 30.36], [1.19, 8.49, 51.07], [2.24, 6.68, 49.6], [0.16, 6.69, 48.13], [1.21, 8.48, 45.19], [2.26, 6.69, 43.71], [0.17, 6.69, 42.24], [1.21, 8.48, 39.2], [2.26, 6.69, 37.73], [0.17, 6.69, 36.25], [1.23, 8.47, 33.27], [2.3, 6.69, 31.78], [0.19, 6.69, 30.3], [4.33, 6.69, 51.07], [5.39, 4.89, 49.6], [3.3, 4.9, 48.13], [4.35, 6.69, 45.19], [5.4, 4.9, 43.71], [3.31, 4.9, 42.24], [4.35, 6.69, 39.2], [5.4, 4.9, 37.73], [3.31, 4.9, 36.25], [4.37, 6.69, 33.26], [5.43, 4.89, 31.81], [3.34, 4.87, 30.32], [1.19, 12.07, 51.07], [2.24, 10.27, 49.6], [0.16, 10.28, 48.13], [1.21, 12.07, 45.19], [2.26, 10.28, 43.71], [0.17, 10.27, 42.24], [1.21, 12.07, 39.2], [2.26, 10.28, 37.73], [0.17, 10.27, 36.25], [1.22, 12.06, 33.31], [2.29, 10.28, 31.82], [0.2, 10.29, 30.33], [4.33, 10.28, 51.07], [5.39, 8.48, 49.6], [3.3, 8.48, 48.13], [4.35, 10.28, 45.19], [5.4, 8.48, 43.71], [3.31, 8.48, 42.24], [4.35, 10.28, 39.2], [5.4, 8.48, 37.73], [3.31, 8.48, 36.25], [4.38, 10.26, 33.29], [5.44, 8.48, 31.8], [3.34, 8.49, 30.31], [4.33, 13.86, 51.07], [5.39, 12.06, 49.6], [3.3, 12.07, 48.13], [4.35, 13.86, 45.19], [5.4, 12.07, 43.71], [3.31, 12.07, 42.24], [4.35, 13.86, 39.2], [5.4, 12.07, 37.73], [3.31, 12.07, 36.25], [4.37, 13.86, 33.3], [5.42, 12.07, 31.85], [3.33, 12.08, 30.37]], "largest_force_eV_per_A": 0.024}, "notes_on_the_results": {"warnings": ["r²SCAN inverts InGaSb₂'s bands, at least with spin–orbit coupling, so its shifts are those of its p and s levels at Γ, which were told apart once beforehand. Its edges are less sure for that."]}, "run_times": ["structure search with the learned potential PET-MAD and D3 (200 atoms): 242 s on 16 vCPUs (Intel Xeon).", "r²SCAN+rVV10 potentials and edges of a bulk crystal in our DFT code, 2 runs (3 to 4 atoms): 4 to 11 s each on 16 vCPUs (AMD EPYC, Intel Xeon).", "HSE06 band edges of a bulk crystal in our DFT code, 2 runs (3 to 4 atoms): 6 to 8 s each on 16 vCPUs (AMD EPYC).", "r²SCAN+rVV10 relaxation of a slab in our DFT code (200 atoms): 674 s on 60 vCPUs (Intel Xeon).", "r²SCAN+rVV10 single point of a slab in our DFT code (200 atoms): 206 s on 60 vCPUs (Intel Xeon).", "r²SCAN+rVV10 relaxation of a slab in our DFT code, 2 runs (80 to 120 atoms): 143 to 205 s each on 16 vCPUs (AMD EPYC, Intel Xeon).", "r²SCAN+rVV10 single point of a slab in our DFT code, 2 runs (80 to 120 atoms): 64 to 69 s each on 16 vCPUs (AMD EPYC)."]}